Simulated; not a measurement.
{"reaction": "Hf(CH3)2Cp2 + cyclo[CH2SiH2CH2SiH2] → Hf(CH2SiH2CH2SiH2CH3)(CH3)Cp2", "site": "cyclo[CH2SiH2CH2SiH2] stands for a carbosilane ring of two Si. The surface is a low-k SiOCH.", "what": "Exchange, which opens the ring. It breaks Hf–C and Si–C, and makes Hf–C and Si–C.", "abbreviations": {"Cp": "cyclopentadienyl, C5H5"}, "about": "In area-selective deposition, unwanted growth often starts at a few sites or flaws of the surface that should stay bare. This is one first reaction at such a site, of a precursor, a fragment of one, an inhibitor, a co-reactant or a by-product. The second reactant is a small molecule that stands for one site of a surface, and its other groups only cap the bonds that would go on into the solid. It's free in the gas, so it lacks the solid's stiffness, crowding and neighbouring sites, and a cap that bends round and binds can set a value or a trend. Each molecule is taken as a monomer, though some dimerise, as many of Al's do. The entropies and rates are those of two free molecules, so they don't give a chance of sticking to a surface. The reaction was listed by rule, so the same pair may react faster in another way, and its molecules may never have been made. A complex may be held by a cap, and needn't be the lowest. Formulas show which atoms were joined at the start, and no multiple bonds.", "method": {"program": "PySCF 2.15.1, in Gaussian basis sets with density fitting. Elements beyond Kr have scalar-relativistic core potentials, and lighter ones no relativity.", "search": "The learned potential OrbMol-v2 searched each molecule's shapes, conformers and spins. It sought the path from random guesses with the bonds half made, and by drawing the free molecules together, and followed each saddle down on both sides. Isomers of one complex are taken to interconvert freely.", "structures": "The lowest few forms of each molecule and the lowest path's saddles were relaxed in ωB97X-D3(BJ), in def2-TZVP with def2-SVP on C and H. So were that path's intermediates, and the reactants' complex and the deepest one where the potential binds them by over 34 kJ/mol, in one whole spin. That functional also gave the harmonic vibrations (by finite differences), the dipoles, the Mayer bond orders and the Hirshfeld charges, whose free atoms are spherical, spin-restricted Hartree–Fock ones.", "energies": "Single points on those structures in def2-TZVPD, with no counterpoise correction. ωB97M-V is the main method, and each molecule has the spin that is lowest in it. Open shells are unrestricted, and so is a singlet saddle, pair's complex or molecule with a partly filled d shell, where ωB97X-D3(BJ) finds that lower. Those states were tested for stability only in that functional, from which the others start. The d⁰ molecules of Cr, Ru and Os were tested too, unless a doubt says otherwise, but are taken as open shells only where all four functionals prefer that by 8 kJ/mol or more, since exact exchange favours it. Other singlet molecules are restricted and untested. r²SCAN has no exact exchange, and usually puts barriers too low. Spin–orbit coupling is left out, but for the levels of free O, OH and halogen atoms, which are from separate first-order PBE0 runs in our DFT code.", "thermal_terms": "Ideal gases at 1 bar, of rigid rotors with unscaled harmonic vibrations, each in one conformer. The entropy of modes under about 100 cm⁻¹ is damped by Grimme's formula. All the methods share these terms.", "rates": "Transition-state theory from the free reactants over each saddle, with Eckart's tunnelling. That is in series with their meeting, as hard spheres 5 Å across, and with the products' parting, by detailed balance with such a meeting (or for a single product, with its falling apart at kT/h). They're forward rates, in the limit of high pressure, with any complex in a steady state. An error of 10 kJ/mol changes one eightfold at 300 °C. The shared entropies' error can be tenfold too, and isn't in the spread."}, "known_errors": ["Against measurements on small molecules, ωB97M-V missed three of our five marks. Its reaction enthalpies are off by 7 kJ/mol on average (8%) in 27 cases with no transition metal, which passed, and by 20 (24%) in 14 with one, which missed. Its 16 rates of abstraction are off threefold on average, which passed. Its 12 other rates are off twentyfold, and their changes between like cases by 106%, which missed. The worst are its only two of transition metals: Ti(NMe2)4 with NH3 is ten million times too slow, for no known reason, and Fe(CO)4 with H2, which changes spin, 20,000 times too fast. Its 20 activation energies are off by 7 kJ/mol (42%), which missed. In that order CCSD(T), which lacks that Ti case, is off by 6%, 16%, elevenfold, eightfold and 21%. Four more cases have no calculated rate. Nearly all the rates are of silanes and germanes, and none is of Mo, W, Ru, Rh or Ir, nor of an exchange between centres, a silylation, an addition to an oxo or a transfer of O.", "In 47 random cases with a rate, most of them small, a separate search from other random starts gave one over ten times higher in 1 (2%), by 300,000 times, and over ten times lower in 2.", "DFT refines only the potential's lowest saddle for a stage, unless that fails. ", "No site's model was checked against a measurement on a surface. So a small difference between two sites may be chance."], "molecules": {"Hf(CH3)2Cp2": {"spin": "singlet", "reacting_bonds": ["Hf–C 2.25 Å, order 1.07"], "charges_e": ["Hf +0.53"], "dipole_D": 1.9, "symmetry_number": 2}, "cyclo[CH2SiH2CH2SiH2]": {"spin": "singlet", "reacting_bonds": ["Si–C 1.89 Å, order 1.03"], "charges_e": ["Si +0.34"], "dipole_D": 0.4, "symmetry_number": 2}, "Hf(CH2SiH2CH2SiH2CH3)(CH3)Cp2": {"spin": "singlet", "reacting_bonds": ["Hf–C 2.26 Å, order 0.92", "Si–C 1.87 Å, order 1.12"], "charges_e": ["Hf +0.54", "Si +0.33"], "dipole_D": 1.58, "symmetry_number": 1}}, "the_parted_bond_in_the_product": "Hf–C 5.87 Å, order 0.00", "reaction_enthalpy_at_298_K_kJ_mol": {"ωB97M-V": -109.3, "PW6B95-D3(BJ)": -106.2, "PBE0-D3(BJ)": -108.9, "r²SCAN-D4": -105.1, "range": "4.2 kJ/mol, 4% of their mean size", "signs": "agree"}, "of_which_zero_point_kJ_mol": 8.8, "reaction_entropy_at_298_K_J_mol_K": -170.0, "ωB97M-V_reaction_free_energy_at_1_bar_kJ_mol": {"100 °C": -44.7, "200 °C": -26.0, "300 °C": -7.2, "400 °C": 11.7}, "paths": [{"whole_spin": "singlet", "tries": 208, "path": "The lowest found. A lower one may exist.", "stages": [{"saddle_between": "the reactants' complex and the product, by descents on the potential, whose saddle is like this one", "imaginary_mode_cm-1": "182i", "enthalpy_over_the_free_reactants_at_298_K_kJ_mol": {"ωB97M-V": 150.5, "PW6B95-D3(BJ)": 126.4, "PBE0-D3(BJ)": 143.5, "r²SCAN-D4": 154.7, "range": "28.3 kJ/mol, 20% of their mean size", "signs": "agree"}, "of_which_zero_point_kJ_mol": 19.0, "entropy_at_298_K_J_mol_K": -226.6, "parting": ["Hf–C 2.60 Å, order 0.54", "Si–C 2.04 Å, order 0.71"], "forming": ["Hf–C 2.53 Å, order 0.47", "Si–C 2.18 Å, order 0.56"], "other_bonds_between_the_two": ["Hf–H 2.30 Å, order 0.16", "Hf–Si 3.06 Å, order 0.19"], "charge_on_the_first_reactants_atoms_e": 0.19, "structure_Å": "Hf 0.00 0.00 0.00; C -0.42 -2.00 1.61; H -0.53 -2.29 2.67; H 0.67 -1.90 1.52; H -0.71 -2.87 1.00; C -1.10 1.50 -1.36; H -0.41 2.24 -1.82; H -1.63 1.00 -2.18; H -1.85 2.08 -0.80; C 0.15 -1.12 -2.30; H -0.73 -1.12 -2.94; C 0.48 -2.11 -1.35; H -0.10 -3.00 -1.13; C 1.69 -1.72 -0.72; H 2.23 -2.28 0.04; C 2.12 -0.51 -1.31; H 3.03 0.04 -1.07; C 1.15 -0.12 -2.27; H 1.17 0.78 -2.88; C 0.74 0.65 2.34; H 0.62 -0.06 3.14; C 1.86 0.78 1.49; H 2.77 0.18 1.54; C 1.60 1.84 0.57; H 2.26 2.20 -0.21; C 0.32 2.36 0.86; H -0.16 3.18 0.35; C -0.23 1.60 1.93; H -1.20 1.78 2.40; C -3.28 -2.32 2.12; H -2.79 -3.25 2.41; H -4.16 -2.13 2.75; Si -3.58 -2.14 0.29; H -3.09 -3.29 -0.51; H -4.98 -1.85 -0.12; C -2.44 -0.65 -0.03; H -3.01 0.23 -0.33; H -1.87 -1.01 -0.90; Si -2.18 -0.78 1.99; H -1.53 -0.40 3.29; H -3.24 0.31 2.07"}]}], "rates": {"°C": [100, 200, 300, 400], "log10_rate_constant_cm3_per_molecule_and_s": {"ωB97M-V": [-39.3, -34.7, -31.7, -29.5], "PW6B95-D3(BJ)": [-35.9, -32.0, -29.5, -27.6], "PBE0-D3(BJ)": [-38.3, -33.9, -31.0, -29.0], "r²SCAN-D4": [-39.9, -35.2, -32.0, -29.8], "range": [4.0, 3.2, 2.5, 2.2]}, "ωB97M-V_log10_chance_per_collision": [-29.7, -25.2, -22.2, -20.1], "ωB97M-V_limited_at_300_°C_by": "a saddle", "ωB97M-V_tunnelling_factor_at_the_highest_saddle": [1.0, 1.0, 1.0, 1.0]}, "run_times": ["search over shapes, conformers and spins, with the learned potential OrbMol-v2, 2 runs (29 to 41 atoms): 193 to 284 s each on 16 vCPUs (AMD EPYC, Intel Xeon).", "ωB97X-D3(BJ) relaxations and vibrations, and single points in four functionals, in PySCF (29 atoms): 4,411 s on 8 vCPUs (AMD EPYC).", "search over shapes, conformers and spins, with the learned potential OrbMol-v2 (12 atoms): 24 s on 4 vCPUs (AMD EPYC).", "ωB97X-D3(BJ) relaxations and vibrations, and single points in four functionals, in PySCF (12 atoms): 348 s on 4 vCPUs (AMD EPYC).", "ωB97X-D3(BJ) relaxations and vibrations, and single points in four functionals, in PySCF (41 atoms): 9,270 s on 32 vCPUs (AMD EPYC).", "search for a reaction's path, with the learned potential OrbMol-v2, 2 runs (41 atoms): 4,011 to 4,188 s each on 16 vCPUs (AMD EPYC).", "ωB97X-D3(BJ) saddle search and vibrations, and single points in four functionals, in PySCF (41 atoms): 5,988 s on 32 vCPUs (AMD EPYC)."]}